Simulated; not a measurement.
{"subject": "The ideal tensile strength of the Σ5 (210)[001] symmetric tilt boundary of Cu (fcc), with Pb in place of Cu", "series": ["Tensile strength of the Σ5 (210)[001] symmetric tilt boundary of Cu (fcc) with guests, at 7.0 atoms per nm²", "Tensile strength of grain boundaries of Cu (fcc) with Pb"], "method": "Plane-wave PAW DFT in VASP 6.6.1 (our patched build, which its runs name), at 0 K, without vibrations or spin–orbit coupling. A periodic bicrystal is stretched along its boundaries' normal, with its width held at the bulk's and no shear strain, and its atoms are relaxed at each step. The strength is the highest normal stress on that path. r²SCAN, PBEsol and RPBE each have a path of their own, on their own lattice and with their own random shaking. The cell is too small for a crack or a dislocation to start locally, so this is an ideal strength, far above a real one. The cell has 30 sites, is 3.6 Å across at its narrowest, and has two equivalent boundaries about 12 Å apart. Their starting form was proposed by a search on potentials, relaxed by DFT in our DFT code, and scaled to VASP's lattice. Strains count from that clean cell's height. Each boundary has one Pb atom for every 0.14 nm², started at the site that was lowest for it in a wider cell, though another may be lower at this coverage. Whether so much would gather there isn't tested. A large guest's path starts compressed, and that of a small one on a site may start stretched. The clean boundary is pulled in the same cell, which may be wider than its smallest repeat, and so weaker. The steps are of 3% strain, until the stress has fallen by a fifth, or for three steps after its highest. A bicrystal goes on past such a fall while it has slid more than it has opened, and for up to six steps after its highest while its stress is rising again. Two more, of 1.5% and 0.75%, then start from the highest point so far, and from any earlier peak that it fell a fifth from. Each step's start is shaken by 0.02 Å, and relaxed without symmetry, by an optimiser of ours, to 0.008 eV/Å, or until its stress is 30% under the highest. So a stress that is marked as not fully relaxed shows only where we stopped, and might have fallen to nothing. No test for saddles follows, and the highest point usually lies slightly past an instability. The datasets are Cu and Pb_d, the cutoff is 450 eV, and the Gaussian smearing is 0.15 eV. The bicrystal's mesh is 9×7×1. Stresses are corrected for the basis's own (Pulay) stress, which was found from the bulk's energies, and is +0.9 GPa in r²SCAN. The k-points that are listed for the lattice's runs are counted before the crystal's symmetry reduced them. The paths have no spin.", "known_errors": "In our tests, other shaking and a finer k-mesh changed 15 strengths of six boundaries by a median 2%, but one by over 10% (Cu with Bi), and moved Cu's stresses before the peak by up to 9% of its strength, and Al's by about 5%. Merely rerunning an Ir boundary that rearranges changed its strength by up to 12%. Doubling the cell's narrow side lowered the strength of Mo's Σ5 (310) by 11%, and made the Σ3 (111) of Mo and W give way sooner too, but didn't change that of NiAl's Σ5 (310). A second code, our DFT code, with the unstretched cell's height and shear relaxed, gave seven r²SCAN strengths from 5% lower to 0.5% higher. ", "lab_check": "This sort passed its lab check, of the sign of a guest's effect in metals, but with no margin. By the median of two or three boundaries, r²SCAN had the right sign for 36 of 37 pairs of guest and metal that mechanical tests find embrittled, and for 4 of 6 that they find strengthened. Three of those six changes are within 2% of zero, and it wrongly has Th weaken Ir by about 30%. Two more pairs had too few values. Most of the measurements are loose, and the strengths' sizes are unchecked.", "the_clean_boundary": {"strain_percent_and_stress_GPa": {"r²SCAN": [[0.0, 0.1], [3.0, 5.1], [6.0, 9.4], [9.0, 12.8], [12.0, 15.6], [15.0, 17.8], [16.5, 18.8], [17.25, 19.2], [18.0, 10.7, "not fully relaxed"]], "PBEsol": [[0.0, 0.2], [3.0, 5.4], [6.0, 9.8], [9.0, 13.3], [12.0, 16.2], [15.0, 18.5], [18.0, 20.2], [21.0, 21.4], [21.75, 14.6, "not fully relaxed"], [22.5, 15.1, "not fully relaxed"], [24.0, 14.5, "not fully relaxed"]], "RPBE": [[0.0, -0.2], [3.0, 3.8], [6.0, 7.1], [9.0, 9.7], [12.0, 11.7], [15.0, 13.4], [18.0, 14.8], [18.75, 9.6, "not fully relaxed"], [19.5, 9.9, "not fully relaxed"], [21.0, 9.8, "not fully relaxed"]]}, "strength_GPa": {"r²SCAN": 19.2, "PBEsol": 21.4, "RPBE": 14.8}, "r²SCAN_at_the_highest_stress": {"mean_sideways_stress_GPa": 13.2, "shear_stress_on_the_plane_GPa": 0.0}, "r²SCAN_structures": {"most_stretched_bond": {"atoms": "Cu–Cu", "length_A": {"at_0_percent": 2.66, "at_the_highest_stress": 3.28}, "its_nearer_atom_from_a_boundary_A": 0.0}, "roomiest_hole": {"at_0_percent": {"radius_to_the_nearest_nucleus_A": 2.0, "that_atom's_first_distance_from_a_boundary_A": 2}, "at_the_highest_stress": {"radius_to_the_nearest_nucleus_A": 2.3, "that_atom's_first_distance_from_a_boundary_A": 0}, "at_18_percent_not_fully_relaxed": {"radius_to_the_nearest_nucleus_A": 2.9, "that_atom's_first_distance_from_a_boundary_A": 2}}, "largest_sideways_slip_between_neighbours_A": {"at_the_highest_stress": 0.1, "at_18_percent_not_fully_relaxed": 0.7}}}, "the_boundary_with_Pb": {"strain_percent_and_stress_GPa": {"r²SCAN": [[0.0, -14.0], [3.0, -7.1], [6.0, -1.4], [9.0, 3.2], [12.0, 6.1], [15.0, 7.7], [18.0, 8.6], [19.5, 9.0], [20.25, 9.1], [21.0, 5.8, "not fully relaxed"], [24.0, 5.9, "not fully relaxed"], [27.0, 6.1, "not fully relaxed"]], "PBEsol": [[0.0, -13.9], [3.0, -6.9], [6.0, -1.0], [9.0, 3.6], [12.0, 6.7], [15.0, 8.4], [18.0, 9.5], [21.0, 10.2], [22.5, 10.4], [23.25, 6.2, "not fully relaxed"], [24.0, 7.1, "not fully relaxed"]], "RPBE": [[0.0, -11.0], [3.0, -5.7], [6.0, -1.4], [9.0, 1.9], [12.0, 4.1], [15.0, 5.3], [18.0, 6.2], [21.0, 6.8], [21.75, 4.2, "not fully relaxed"], [22.5, 4.5, "not fully relaxed"], [24.0, 4.6, "not fully relaxed"]]}, "strength_GPa": {"r²SCAN": 9.1, "PBEsol": 10.4, "RPBE": 6.8}, "r²SCAN_at_the_highest_stress": {"mean_sideways_stress_GPa": 6.4, "shear_stress_on_the_plane_GPa": 0.0}, "r²SCAN_structures": {"most_stretched_bond": {"atoms": "Cu–Cu", "length_A": {"at_0_percent": 2.51, "at_the_highest_stress": 4.04}, "its_nearer_atom_from_a_boundary_A": 1.2}, "roomiest_hole": {"at_0_percent": {"radius_to_the_nearest_nucleus_A": 2.2, "that_atom's_first_distance_from_a_boundary_A": 2}, "at_the_highest_stress": {"radius_to_the_nearest_nucleus_A": 2.4, "that_atom's_first_distance_from_a_boundary_A": 2}, "at_27_percent_not_fully_relaxed": {"radius_to_the_nearest_nucleus_A": 3.1, "that_atom's_first_distance_from_a_boundary_A": 1}}, "largest_sideways_slip_between_neighbours_A": {"at_the_highest_stress": 0.2, "at_27_percent_not_fully_relaxed": 2.5}}}, "result": {"strength_GPa": {"r²SCAN": 9.1, "PBEsol": 10.4, "RPBE": 6.8}, "change_from_the_clean_boundary_percent": {"r²SCAN": -52.3, "PBEsol": -51.1, "RPBE": -53.8}, "agreement": "The methods span 35% of the highest strength. In r²SCAN, PBEsol and RPBE it's weaker than the clean boundary."}, "structure": {"about": "The bicrystal at its highest stress, relaxed in r²SCAN, in Cartesian Å. Its boundaries began near 0.5 and 0.0 of its height.", "cell": [[3.583, 0.0, 0.0], [-1.791, 4.006, 0.0], [0.0, 0.0, 29.744]], "atoms": ["Cu 0.90 2.29 2.02", "Cu 2.69 0.70 2.84", "Cu -0.89 3.11 3.65", "Cu 0.90 1.53 4.49", "Cu 0.90 3.95 5.34", "Cu -0.90 2.37 6.18", "Cu 0.89 0.78 7.01", "Cu 0.89 3.20 7.86", "Cu 2.68 1.61 8.69", "Cu 0.89 0.03 9.53", "Cu 0.89 2.46 10.38", "Cu 2.68 0.87 11.22", "Cu -0.90 3.29 12.03", "Cu 0.89 1.69 12.85", "Cu 0.89 1.70 16.89", "Cu -0.90 3.29 17.71", "Cu 2.68 0.88 18.52", "Cu 0.89 2.46 19.36", "Cu 0.89 0.04 20.21", "Cu 2.68 1.62 21.05", "Cu 0.89 3.21 21.88", "Cu 0.89 0.79 22.73", "Cu -0.90 2.38 23.56", "Cu 0.89 3.96 24.40", "Cu 0.89 1.53 25.25", "Cu -0.90 3.12 26.09", "Cu 2.69 0.71 26.90", "Cu 0.90 2.30 27.72", "Pb 2.67 0.12 14.86", "Pb -0.85 3.88 0.00"]}, "run_times": ["r²SCAN stresses of the perfect crystal, for its lattice, in VASP (1 atoms): 138 s on 16 vCPUs (AMD EPYC).", "PBEsol stresses of the perfect crystal, for its lattice, in VASP (1 atoms): 50 s on 16 vCPUs (AMD EPYC).", "RPBE stresses of the perfect crystal, for its lattice, in VASP (1 atoms): 86 s on 16 vCPUs (AMD EPYC).", "r²SCAN relaxation in VASP, 21 runs (30 atoms): 1,015 to 6,098 s each on 32 vCPUs (AMD EPYC, Intel Xeon).", "PBEsol relaxation in VASP, 22 runs (30 atoms): 342 to 2,139 s each on 32 vCPUs (AMD EPYC, Intel Xeon).", "RPBE relaxation in VASP, 21 runs (30 atoms): 472 to 2,627 s each on 32 vCPUs (AMD EPYC, Intel Xeon)."]}